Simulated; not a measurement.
{"material": "R-3m Bi₂Te₂S(0001) on P2₁ HfZrO₄(001) [ferroelectric hafnia (100)]", "family": "junctions of semiconductors and insulators", "design": {"substrate": "HfZrO4 P2_1", "film": "Bi2Te2S", "fit": 1}, "method": "One abrupt interface between two stoichiometric slabs in vacuum, at 0 K, with the film strained to the substrate. Indices are on the axes of each space group's standard setting. Each crystal was relaxed beforehand in r²SCAN+rVV10 in VASP. The learned potential PET-MAD ranked its faces and endings, and with D3 chose the arrangement, and but for magnetic metals and some other magnets set the film's thinning and inner displacements and each slab's far face, which DFT holds as they are. r²SCAN+rVV10 in our DFT code (PAW, 480 eV, dipole correction) relaxed up to 6 Å on each side of the interface, and the same atoms of each slab alone, for up to three pairs of endings. The values are those of the pair with the highest work of separation less the cost of its two cuts, which is the potential's less what the bare slabs gain in DFT. Band edges are those of the unstrained bulk crystals in HSE06, plus any spin–orbit shift, lined up by the atoms' potentials in each slab's middle, and followed to the interface along any field there. The spin–orbit shifts of Bi₂Te₂S are HSE06's own, on that build. They're how far the whole zone's edges move, against the mean potential, when the coupling is turned on. The spin–orbit shifts of HfZrO₄ are from r²SCAN in VASP.", "check_against_measurements": {"summary": "The valence offsets were compared with published measurements on 103 pairs, whatever face was measured, and the conduction offsets on 40, many of them derived from measured gaps. They were 0.91 and 0.93 eV off (root mean square). Half of the valence offsets were within 0.38 eV, but 19 missed by over 1 eV, and the worst by 3.9 eV. Sorted afterwards, those with a face that is said to be made neutral by a partly filled plane, or with a warning of a field, did no better than predicting no change, and those with a gap of over 6 eV were about 1.2 eV off. The work and the dipole are unchecked. About a fifth of the library was added after this comparison: most of its magnets, ordered alloys and semimetals, every crystal of over 24 atoms, and those with Pr, Nd or a noble gas.", "properties": {"valence offset": {"bar": "missed, with a mean error in a change of 0.92 eV, against a bar of 0.35 and 1.76 for predicting no change", "least_change_taken_as_resolved": "0.95 eV"}, "conduction offset": {"bar": "missed, with a mean error in a change of 0.70 eV, against a bar of 0.35 and 1.42 for predicting no change", "least_change_taken_as_resolved": "0.95 eV"}}}, "known_limit": "Our DFT code often warns that a k-mesh, which is shifted off Γ, lacks the crystal's symmetry. For 107 bulk crystals with that warning, the HSE06 gaps were within 0.1 eV of VASP's. Its effect on the slabs is untested.", "warnings": ["Under this face, HfZrO₄'s ordered cell has planes with unlike shares of Hf and Zr, where a random alloy's are alike. So its bare levels and the values belong to this ordering and ending, and needn't be the alloy's.", "HfZrO₄ is a small ordered cell, which stands for a crystal whose mixed atoms are usually disordered. Its gap and band edges may differ from a random one's by a few tenths of an eV.", "Nothing tests how far the two crystals would react in time, or whether this interface could be grown. Other faces, endings or oxygen contents can give very different values."], "caution": "Some of these results are doubtful; see the notes after them.", "substrate": {"formula": "HfZrO4", "space_group": "P2_1", "lattice_lengths_A": [5.039, 5.06, 5.247], "face": "(001)", "cells_in_the_ending": 1, "outer_planes_before_relaxing": "O, O at 0.5 Å, Zr at 1.1 Å, Zr at 1.4 Å (the cut goes through a plane of O₂, and leaves it partly filled, with O)", "on_the_relaxed_bare_face": "each element's outermost atom lies at a depth of 0.0 Å for O, 1.0 Å for Zr and 3.5 Å for Hf", "hse06_gap_eV": 5.7, "r2scan_rvv10_gap_without_spin_orbit_coupling_eV": 4.6, "spin_orbit_coupling_included": true, "bare_ionisation_energy_eV": 8.58, "bare_electron_affinity_eV": 2.87}, "film": {"formula": "Bi2Te2S", "space_group": "R-3m", "lattice_lengths_A": [4.259, 4.259, 30.581], "face": "(0001)", "cells_in_the_ending": 1, "outer_planes_before_relaxing": "Te, Bi at 1.8 Å", "on_the_relaxed_bare_face": "each element's outermost atom lies at a depth of 0.0 Å for Te, 1.8 Å for Bi and 3.6 Å for S", "note": "The lattice lengths are the unstrained crystal's, and the bare levels the strained film's.", "hse06_gap_eV": 0.14, "r2scan_rvv10_gap_without_spin_orbit_coupling_eV": 0.61, "spin_orbit_coupling_included": true, "bare_ionisation_energy_eV": 5.3, "bare_electron_affinity_eV": 5.16}, "fit": "5 cells of Bi₂Te₂S(0001) on 3 of HfZrO₄(001), with [10-10] along [110], in 76.5 Å² and 219 atoms; the film is strained by +0.6% and −3.2% in the plane and +1.5% along its normal", "values": {"valence_offset_eV": 2.78, "conduction_offset_eV": -2.79, "work_of_separation_J_per_m2": 0.33, "shortest_distance_across_A": 3.24, "interface_dipole_eV": -0.5, "alignment": "straddling (type I), with the lower conduction edge in Bi₂Te₂S and the higher valence edge in Bi₂Te₂S"}, "standard_errors": {"valence_offset_eV": 0.17, "conduction_offset_eV": 0.17, "interface_dipole_eV": 0.09, "shortest_distance_across_A": 0.03}, "definitions": {"valence_offset_eV": "The film's valence edge less the substrate's.", "conduction_offset_eV": "The film's conduction edge less the substrate's.", "work_of_separation_J_per_m2": "The energy to part the interface into two relaxed slabs, with the film still strained.", "shortest_distance_across_A": "The shortest distance between an atom of the substrate and one of the film.", "interface_dipole_eV": "How far joining raises the film's levels against the substrate's, from where a common vacuum level puts them.", "standard_errors": "Rough allowances for tied endings, a field in a slab, charge in r²SCAN's bands or a semimetal's gap on the k-mesh. They aren't statistical, and leave out the method's own error."}, "search": ["the learned potential PET-MAD, with D3's dispersion, relaxed 32 placings of 2 pairs of endings, and has a work of separation of 0.36 J/m² for this one", "HfZrO₄ ends, before relaxing and in one cell of its face, in O, O at 0.5 Å, Zr at 1.1 Å, Zr at 1.4 Å (the cut goes through a plane of O₂, and leaves it partly filled, with O)", "Bi₂Te₂S ends, before relaxing and in one cell of its face, in Te, Bi at 1.8 Å", "HfZrO₄'s indices are on its ordered cell's axes, and its (001) is the (100) face of its parent ferroelectric hafnia"], "other_endings": ["in the same DFT with HfZrO₄ ending in O, O at 0.5 Å, Hf at 1.0 Å, Hf at 1.4 Å (the cut goes through a plane of O₂, and leaves it partly filled, with O), which ranks 0.00 J/m² behind: valence offset +3.12 eV, conduction offset −2.45 eV, dipole −0.33 eV and work of separation 0.33 J/m², with a bare ionisation energy of 8.74 eV for HfZrO₄ and Te–O nearest across (its joined cell's furthest atom, of O, moved 0.56 Å)", "another pair of endings ties with the first, in this ranking or in the potential's alone, so its values could have come first"], "bonding": "shortest distance across 3.24 Å (Te–O, the film's atom first); contacts within 1.17 times their covalent radii and 0.7 Å of both atoms' shortest: Te–Zr 1.3 per nm² at 3.52 Å", "structure": {"cell_A": [[5.039, 5.06, 0.0], [-10.079, 5.06, 0.0], [0.0, 0.0, 64.0]], "symbols": "O O Hf Hf O O O O Zr Zr O O O O Hf Hf O O O O Zr Zr O O O O Hf Hf O O O O Zr Zr O O O O Hf Hf O O O O Zr Zr O O O O Hf Hf O O O O Zr Zr O O O O Hf Hf O O O O Zr Zr O O O O Hf Hf O O O O Zr Zr O O O O Hf Hf O O O O Zr Zr O O O O Hf Hf O O O O Zr Zr O O O O Hf Hf O O O O Zr Zr O O O O Hf Hf O O O O Zr Zr O O O O Hf Hf O O O O Zr Zr O O Te Bi S Bi Te Te Bi S Bi Te Te Bi S Bi Te Te Bi S Bi Te Te Bi S Bi Te Te Bi S Bi Te Te Bi S Bi Te Te Bi S Bi Te Te Bi S Bi Te Te Bi S Bi Te Te Bi S Bi Te Te Bi S Bi Te Te Bi S Bi Te Te Bi S Bi Te Te Bi S Bi Te", "substrate_atoms": 144, "positions_from_the_learned_potential_A": [[0.01, 6.28, 6.57], [-7.59, 3.9, 6.76], [-3.83, 7.56, 7.5], [-6.27, 5.09, 7.68], [-2.33, 6.63, 8.36], [-4.94, 8.83, 8.6], [-4.94, 6.31, 9.15], [-7.3, 4.21, 9.49], [-1.21, 7.57, 10.11], [-8.89, 5.07, 10.4], [-2.87, 6.83, 10.99], [-5.22, 3.79, 11.42], [-0.2, 6.32, 11.73], [-7.91, 4.34, 12.2], [-3.88, 7.58, 12.73], [-6.21, 5.05, 13.06], [-2.18, 6.87, 13.58], [-4.84, 8.84, 14.11], [-4.85, 6.31, 14.28], [-7.18, 4.36, 14.82], [-1.18, 7.57, 15.35], [-8.9, 5.04, 15.68], [-2.9, 6.89, 16.21], [-5.24, 3.78, 16.76], [-0.21, 6.31, 16.93], [-7.91, 4.34, 17.45], [-3.88, 7.58, 17.97], [-6.21, 5.05, 18.31], [-2.18, 6.87, 18.83], [-4.84, 8.84, 19.36], [-4.85, 6.31, 19.53], [-7.18, 4.36, 20.07], [-1.18, 7.57, 20.6], [-8.9, 5.04, 20.93], [-2.9, 6.89, 21.46], [-5.22, 3.79, 21.96], [-0.18, 6.32, 22.28], [-7.87, 4.28, 22.68], [-3.85, 7.61, 23.24], [-6.24, 5.05, 23.56], [-2.29, 6.72, 24.17], [-4.93, 8.83, 24.51], [-4.95, 6.29, 25.03], [-7.34, 4.15, 25.3], [-1.25, 7.62, 25.97], [-8.86, 5.06, 26.15], [-2.57, 6.44, 26.93], [-5.03, 3.74, 27.11], [-5.03, 6.28, 6.57], [2.49, 3.9, 6.76], [1.21, 2.5, 7.5], [3.81, 5.09, 7.68], [-7.37, 6.63, 8.36], [0.1, 3.77, 8.6], [0.1, 1.25, 9.15], [2.78, 4.21, 9.49], [-6.25, 7.57, 10.11], [1.19, 5.07, 10.4], [-7.91, 6.83, 10.99], [-5.22, 8.85, 11.42], [-5.24, 6.32, 11.73], [2.17, 4.34, 12.2], [1.16, 2.52, 12.73], [3.87, 5.05, 13.06], [-7.22, 6.87, 13.58], [0.2, 3.78, 14.11], [0.19, 1.25, 14.28], [2.89, 4.36, 14.82], [-6.22, 7.57, 15.35], [1.18, 5.04, 15.68], [-7.94, 6.89, 16.21], [-5.24, 8.84, 16.76], [-5.25, 6.31, 16.93], [2.17, 4.34, 17.45], [1.16, 2.52, 17.97], [3.87, 5.05, 18.31], [-7.22, 6.87, 18.83], [0.2, 3.78, 19.36], [0.19, 1.25, 19.53], [2.9, 4.36, 20.07], [-6.22, 7.57, 20.6], [1.18, 5.04, 20.93], [-7.94, 6.89, 21.46], [-5.22, 8.85, 21.96], [-5.23, 6.32, 22.27], [2.21, 4.27, 22.68], [1.18, 2.54, 23.24], [3.84, 5.04, 23.56], [-7.34, 6.72, 24.18], [0.13, 3.78, 24.51], [0.08, 1.23, 25.01], [2.75, 4.15, 25.32], [-6.25, 7.63, 25.97], [1.17, 4.99, 26.18], [-7.59, 6.47, 26.93], [-4.99, 8.81, 27.11], [0.01, 1.22, 6.57], [-2.55, 3.9, 6.76], [-3.83, 2.5, 7.5], [-1.23, 5.09, 7.68], [-2.33, 1.57, 8.36], [-4.94, 3.77, 8.6], [0.1, 6.31, 9.15], [-2.26, 4.21, 9.49], [-1.21, 2.51, 10.11], [-3.85, 5.07, 10.4], [-2.87, 1.77, 10.99], [-0.18, 3.79, 11.42], [-0.2, 1.26, 11.73], [-2.87, 4.34, 12.2], [-3.88, 2.52, 12.73], [-1.17, 5.05, 13.06], [-2.18, 1.8, 13.58], [-4.84, 3.78, 14.11], [0.19, 6.31, 14.28], [-2.15, 4.36, 14.82], [-1.18, 2.51, 15.35], [-3.86, 5.04, 15.68], [-2.9, 1.83, 16.21], [-0.2, 3.78, 16.76], [-0.21, 1.25, 16.93], [-2.87, 4.34, 17.45], [-3.88, 2.52, 17.97], [-1.17, 5.05, 18.31], [-2.18, 1.8, 18.83], [-4.84, 3.78, 19.36], [0.19, 6.31, 19.53], [-2.14, 4.36, 20.07], [-1.18, 2.51, 20.6], [-3.86, 5.04, 20.93], [-2.9, 1.83, 21.46], [-0.18, 3.79, 21.96], [-0.19, 1.25, 22.27], [-2.83, 4.29, 22.68], [-3.85, 2.56, 23.23], [-1.19, 5.05, 23.57], [-2.3, 1.66, 24.16], [-4.93, 3.76, 24.51], [0.08, 6.28, 25.07], [-2.3, 4.13, 25.29], [-1.27, 2.53, 25.95], [-3.83, 5.01, 26.16], [-2.59, 1.39, 26.92], [-0.02, 3.67, 27.11], [-1.22, 5.61, 57.43], [0.48, 7.32, 55.63], [-1.86, 8.02, 53.86], [-1.17, 5.68, 52.12], [-4.5, 2.33, 50.32], [-1.86, 8.01, 47.09], [-5.2, 4.66, 45.29], [-4.52, 2.3, 43.53], [-1.84, 8.04, 41.77], [-5.18, 4.69, 39.97], [0.5, 7.33, 36.74], [-1.84, 8.03, 34.94], [-5.19, 4.67, 33.21], [-4.47, 2.4, 31.42], [-1.8, 8.13, 29.67], [1.8, 2.57, 57.43], [3.5, 4.28, 55.63], [1.17, 4.98, 53.86], [1.86, 2.64, 52.12], [3.56, 4.36, 50.32], [1.17, 4.97, 47.09], [-2.17, 1.62, 45.29], [3.54, 4.33, 43.53], [1.19, 5.01, 41.77], [-2.15, 1.66, 39.97], [3.52, 4.29, 36.74], [1.19, 4.99, 34.94], [-2.15, 1.64, 33.19], [3.62, 4.38, 31.42], [1.27, 5.1, 29.67], [-2.23, 1.56, 57.43], [-0.53, 3.27, 55.63], [-2.86, 3.97, 53.86], [-2.17, 1.63, 52.12], [-0.47, 3.34, 50.32], [-2.86, 3.96, 47.09], [-1.17, 5.67, 45.29], [-0.49, 3.31, 43.53], [-2.84, 3.99, 41.77], [-1.14, 5.7, 39.97], [-0.51, 3.28, 36.74], [-2.85, 3.98, 34.94], [-1.12, 5.7, 33.2], [-0.44, 3.38, 31.4], [-2.77, 4.08, 29.63], [-5.25, 4.59, 57.43], [-3.55, 6.31, 55.63], [-5.89, 7.0, 53.86], [-5.2, 4.67, 52.12], [-3.5, 6.38, 50.32], [-5.89, 6.99, 47.09], [-4.19, 8.71, 45.29], [-3.52, 6.35, 43.53], [-5.87, 7.03, 41.77], [-4.17, 8.74, 39.97], [-3.54, 6.32, 36.74], [-5.87, 7.02, 34.94], [-4.18, 8.72, 33.21], [-3.45, 6.41, 31.43], [-5.78, 7.06, 29.66], [-4.25, 8.64, 57.43], [-7.58, 5.3, 55.63], [0.16, 0.93, 53.86], [-4.19, 8.72, 52.12], [-7.53, 5.37, 50.32], [0.16, 0.92, 47.09], [1.86, 2.63, 45.29], [-7.55, 5.34, 43.53], [0.18, 0.96, 41.77], [1.88, 2.67, 39.97], [-7.57, 5.31, 36.74], [0.18, 0.95, 34.94], [1.88, 2.68, 33.2], [-7.49, 5.4, 31.43], [0.25, 1.04, 29.63]], "relaxed_positions_A": [[0.01, 6.28, 6.57], [-7.59, 3.9, 6.76], [-3.83, 7.56, 7.5], [-6.27, 5.09, 7.68], [-2.33, 6.63, 8.36], [-4.94, 8.83, 8.6], [-4.94, 6.31, 9.15], [-7.3, 4.21, 9.49], [-1.21, 7.57, 10.11], [-8.89, 5.07, 10.4], [-2.87, 6.83, 10.99], [-5.22, 3.79, 11.42], [-0.2, 6.32, 11.73], [-7.91, 4.34, 12.2], [-3.88, 7.58, 12.73], [-6.21, 5.05, 13.06], [-2.18, 6.87, 13.58], [-4.84, 8.84, 14.11], [-4.85, 6.31, 14.28], [-7.18, 4.36, 14.82], [-1.18, 7.57, 15.35], [-8.9, 5.04, 15.68], [-2.9, 6.89, 16.21], [-5.24, 3.78, 16.76], [-0.21, 6.31, 16.93], [-7.91, 4.34, 17.45], [-3.88, 7.58, 17.97], [-6.21, 5.05, 18.31], [-2.18, 6.87, 18.83], [-4.84, 8.84, 19.36], [-4.85, 6.31, 19.53], [-7.18, 4.36, 20.07], [-1.18, 7.57, 20.6], [-8.9, 5.04, 20.93], [-2.9, 6.89, 21.46], [-5.23, 3.79, 21.95], [-0.18, 6.31, 22.27], [-7.88, 4.29, 22.68], [-3.86, 7.6, 23.25], [-6.24, 5.05, 23.57], [-2.28, 6.74, 24.15], [-4.92, 8.84, 24.49], [-4.94, 6.29, 25.02], [-7.33, 4.15, 25.29], [-1.23, 7.62, 25.97], [-8.85, 5.06, 26.16], [-2.57, 6.46, 26.9], [-5.03, 3.74, 27.09], [-5.03, 6.28, 6.57], [2.49, 3.9, 6.76], [1.21, 2.5, 7.5], [3.81, 5.09, 7.68], [-7.37, 6.63, 8.36], [0.1, 3.77, 8.6], [0.1, 1.25, 9.15], [2.78, 4.21, 9.49], [-6.25, 7.57, 10.11], [1.19, 5.07, 10.4], [-7.91, 6.83, 10.99], [-5.22, 8.85, 11.42], [-5.24, 6.32, 11.73], [2.17, 4.34, 12.2], [1.16, 2.52, 12.73], [3.87, 5.05, 13.06], [-7.22, 6.87, 13.58], [0.2, 3.78, 14.11], [0.19, 1.25, 14.28], [2.89, 4.36, 14.82], [-6.22, 7.57, 15.35], [1.18, 5.04, 15.68], [-7.94, 6.89, 16.21], [-5.24, 8.84, 16.76], [-5.25, 6.31, 16.93], [2.17, 4.34, 17.45], [1.16, 2.52, 17.97], [3.87, 5.05, 18.31], [-7.22, 6.87, 18.83], [0.2, 3.78, 19.36], [0.19, 1.25, 19.53], [2.9, 4.36, 20.07], [-6.22, 7.57, 20.6], [1.18, 5.04, 20.93], [-7.94, 6.89, 21.46], [-5.23, 8.85, 21.94], [-5.23, 6.31, 22.26], [2.2, 4.28, 22.68], [1.18, 2.54, 23.25], [3.84, 5.04, 23.56], [-7.33, 6.74, 24.15], [0.13, 3.78, 24.5], [0.09, 1.23, 25.01], [2.75, 4.15, 25.31], [-6.24, 7.64, 25.97], [1.19, 5.0, 26.18], [-7.59, 6.49, 26.9], [-4.99, 8.82, 27.09], [0.01, 1.22, 6.57], [-2.55, 3.9, 6.76], [-3.83, 2.5, 7.5], [-1.23, 5.09, 7.68], [-2.33, 1.57, 8.36], [-4.94, 3.77, 8.6], [0.1, 6.31, 9.15], [-2.26, 4.21, 9.49], [-1.21, 2.51, 10.11], [-3.85, 5.07, 10.4], [-2.87, 1.77, 10.99], [-0.18, 3.79, 11.42], [-0.2, 1.26, 11.73], [-2.87, 4.34, 12.2], [-3.88, 2.52, 12.73], [-1.17, 5.05, 13.06], [-2.18, 1.8, 13.58], [-4.84, 3.78, 14.11], [0.19, 6.31, 14.28], [-2.15, 4.36, 14.82], [-1.18, 2.51, 15.35], [-3.86, 5.04, 15.68], [-2.9, 1.83, 16.21], [-0.2, 3.78, 16.76], [-0.21, 1.25, 16.93], [-2.87, 4.34, 17.45], [-3.88, 2.52, 17.97], [-1.17, 5.05, 18.31], [-2.18, 1.8, 18.83], [-4.84, 3.78, 19.36], [0.19, 6.31, 19.53], [-2.14, 4.36, 20.07], [-1.18, 2.51, 20.6], [-3.86, 5.04, 20.93], [-2.9, 1.83, 21.46], [-0.19, 3.79, 21.95], [-0.19, 1.25, 22.26], [-2.84, 4.29, 22.68], [-3.86, 2.55, 23.24], [-1.2, 5.05, 23.57], [-2.29, 1.67, 24.14], [-4.92, 3.77, 24.5], [0.08, 6.28, 25.05], [-2.29, 4.14, 25.28], [-1.25, 2.55, 25.97], [-3.83, 5.02, 26.16], [-2.59, 1.41, 26.89], [-0.0, 3.69, 27.09], [-1.21, 5.62, 57.48], [0.49, 7.33, 55.68], [-1.85, 8.03, 53.91], [-1.15, 5.69, 52.17], [-4.49, 2.34, 50.37], [-1.84, 8.02, 47.14], [-5.19, 4.67, 45.33], [-4.51, 2.31, 43.58], [-1.83, 8.05, 41.82], [-5.16, 4.7, 40.02], [0.51, 7.34, 36.79], [-1.83, 8.04, 34.99], [-5.18, 4.68, 33.24], [-4.46, 2.4, 31.47], [-1.79, 8.14, 29.71], [1.81, 2.58, 57.48], [3.51, 4.3, 55.68], [1.18, 4.99, 53.91], [1.87, 2.66, 52.17], [3.57, 4.37, 50.37], [1.18, 4.98, 47.14], [-2.16, 1.63, 45.33], [3.55, 4.34, 43.58], [1.2, 5.02, 41.82], [-2.14, 1.67, 40.02], [3.53, 4.31, 36.79], [1.2, 5.01, 34.99], [-2.13, 1.65, 33.22], [3.63, 4.4, 31.47], [1.28, 5.12, 29.7], [-2.22, 1.57, 57.48], [-0.52, 3.28, 55.68], [-2.85, 3.98, 53.91], [-2.16, 1.64, 52.17], [-0.46, 3.35, 50.37], [-2.85, 3.97, 47.14], [-1.16, 5.68, 45.33], [-0.48, 3.33, 43.58], [-2.83, 4.01, 41.82], [-1.13, 5.72, 40.02], [-0.5, 3.29, 36.79], [-2.84, 3.99, 34.99], [-1.1, 5.7, 33.23], [-0.42, 3.39, 31.45], [-2.75, 4.1, 29.66], [-5.24, 4.61, 57.48], [-3.54, 6.32, 55.68], [-5.88, 7.02, 53.91], [-5.19, 4.68, 52.17], [-3.48, 6.39, 50.37], [-5.88, 7.0, 47.14], [-4.18, 8.72, 45.33], [-3.51, 6.36, 43.58], [-5.86, 7.04, 41.82], [-4.16, 8.75, 40.02], [-3.52, 6.33, 36.79], [-5.86, 7.03, 34.99], [-4.18, 8.74, 33.24], [-3.45, 6.42, 31.48], [-5.77, 7.07, 29.7], [-4.24, 8.65, 57.48], [-7.57, 5.31, 55.68], [0.17, 0.94, 53.91], [-4.18, 8.73, 52.17], [-7.52, 5.38, 50.37], [0.17, 0.93, 47.14], [1.87, 2.64, 45.33], [-7.54, 5.35, 43.58], [0.19, 0.97, 41.82], [1.89, 2.68, 40.02], [-7.56, 5.32, 36.79], [0.19, 0.96, 34.99], [1.89, 2.7, 33.23], [-7.48, 5.41, 31.48], [0.27, 1.06, 29.65]], "largest_force_eV_per_A": 0.07}, "notes_on_the_results": {"warnings": ["HfZrO₄'s bare levels, and so the dipole, are those of its partly filled plane, and may be far from a real surface's. So may the line-up, where the crystals hardly bond.", "Spin–orbit coupling may close or invert Bi₂Te₂S's gap, so its edges may be out by a few tenths of an eV.", "The comparison with measurements had no search of the whole zone, and took every spin–orbit shift from r²SCAN, so it doesn't test how the edges of Bi₂Te₂S are found here."]}, "run_times": ["structure search with the learned potential PET-MAD and D3 (219 atoms): 386 s on 16 vCPUs (AMD EPYC).", "r²SCAN+rVV10 potentials and edges of a bulk crystal in our DFT code, 2 runs (5 to 12 atoms): 9 to 14 s each on 16 vCPUs (AMD EPYC).", "HSE06 band edges of a bulk crystal in our DFT code, 2 runs (5 to 12 atoms): 15 to 16 s each on 16 vCPUs (AMD EPYC, Intel Xeon).", "r²SCAN+rVV10 relaxation of a slab in our DFT code, 5 runs (75 to 219 atoms): 79 to 2,444 s each on 16 vCPUs (AMD EPYC, Intel Xeon).", "r²SCAN+rVV10 single point of a slab in our DFT code, 5 runs (75 to 219 atoms): 53 to 487 s each on 16 vCPUs (AMD EPYC, Intel Xeon).", "HSE06 band edges of HfZrO₄, at listed points and over the zone, in our DFT code (12 atoms): 19 s on 16 vCPUs (AMD EPYC).", "HSE06 band edges of Bi₂Te₂S, at listed points and over the zone, in our DFT code (5 atoms): 21 s on 16 vCPUs (Intel Xeon).", "HSE06 band edges of Bi₂Te₂S over the zone, without and with spin–orbit coupling, each started from r²SCAN, in our DFT code (5 atoms): 418 s on 16 vCPUs (Intel Xeon)."]}